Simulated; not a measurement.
{"series": "Thermal ALD on Ru(10-15) with Al(CH3)3", "what_changes": "the metal's precursor", "about": "These values are gathered from the members' own records, and the series may have further members that aren't given here. A pair of members is compared in the methods that have both. The methods disagree on it if two put it in opposite orders, each by more than any stated margin, and it's otherwise too close to tell if one is within that margin. Signs are counted likewise. A percentage is null where the mean size is within the margin. Agreement between methods doesn't show that they're right.", "quantities": [{"quantity": "the lowest temperature at which one dose of the precursor by itself leaves a C atom a nm² in broken ligands, in K", "methods_and_checks": ["Our own mean-field simulations of thermal ALD on one face of the film, every 25 °C from 50 to 650 °C, with rate constants from plane-wave DFT: rev-vdW-DF2's structures and vibrations, and each functional's single points. Doses are 10 Pa of the precursor for 2 s and 100 Pa of each co-reactant for 10 s. optB88-vdW is close kin to rev-vdW-DF2, and RPBE has no dispersion, which can give a molecule a false barrier to landing. The model has only the film's own surface and buries free carbon only where a quantity says so, so it can miss the decomposition that ends a real window. It assumes that by-products never return, so that an uphill cycle can run, that a dose of Si or B limits itself, and that just one layer of a compound film can react in a cycle, and mixes freely. It also assumes that H and a co-reactant's own species don't crowd the precursor's, though in DFT's layers they do. Many windows rest on that, so a note gives rev-vdW-DF2's value with shared crowding where it differs. Each cycle has its own list of steps, whose choice can change a carbon-bearing precursor's growth hundreds of times, and decide whether there is any. A full layer can jam, since a step's products need their whole size in it, which can give a false lack of growth. Growth can be very sensitive to those sizes: making one residue 7% smaller cut one cycle's a hundredfold, and giving fragments that differ only in H their own sizes, in place of one, moved some onsets by over 200 K, in several functionals alike. Growth counts as the film's where it's near its composition, the precursor doesn't go on depositing with its residues, and no one foreign solid stays favoured, with over one atom a nm² of its foreign elements on the face, through all the doses (in unlimited growth, the precursor's) of the last cycle, or of most of the last ones where they swing. One usually is after some dose, so a real film may be impure. Growth doesn't count as self-limited where a longer dose of the precursor, or of a co-reactant with Al or Zn, was found to raise the deposit steeply, to several layers. All four functionals put every checked deposition from a halide, a carbonyl or RuO4 too far uphill, by about half of its enthalpy's mean size, so a lack of growth, or etching, may be false even where they agree. This model missed our pass mark against published processes (70% of each outcome right, and temperatures within 50 K, better than guessing their median and 75% in order). So did an earlier version, whose cases guided its changes. It ran at its own doses, on flat faces, and is fitted to no case, but wasn't built blind to any. Growth counted, self-limited or not, at any temperature that the paper tried, unless one foreign solid stayed favoured. The figures are rev-vdW-DF2's. Its new cases are too few for a pass. Of 6 processes that grew the metal, it grew it in 3, but all of those are just old cases with one more dose. In 6 that grew an oxide or a nitride, it grew no metal, but nothing else either. For 7 precursors, its temperatures of decomposition were a mean 219 K from the published ones (42% of the absolute temperature; +162 K with its sign), or 120 K (23%; +40 K) if their carbon can become graphite, against 85 K for guessing their median. Many of the published ones are only upper bounds, and one is disputed. On the old cases, which are no test of the changes, it grew the metal in 19 of the 24 that did (RPBE in 4, and rev-vdW-DF2 in 2 if every adsorbate crowds every other), and wrongly in 3 of the 11 that didn't. It was off by 78 K (16%; +58 K) in 18 lowest reported temperatures of growth, against 47 K for guessing, and by 267 K (50%; +255 K) in 8 of decomposition, or 126 K (24%; +37 K) with graphite, against 86 K. Temperatures outside 50 to 650 °C count as those ends, and without graphite 9 of the 15 precursors didn't decompose below 650 °C. Most of the processes that grew the metal burn the ligands of Ru, Rh or Ir, and none confirms the model's growth from a chloride, or of a silicide or an aluminide. The model also missed our pass mark on published processes for Co, Cu, Ni, Pt, W and four nitrides, with no silicide or aluminide among them. They were listed beforehand, but the model was then changed after runs on closely related cycles, and a few weren't calculated. In rev-vdW-DF2 it grew the metal in 13 of 15 that did (7 if every adsorbate crowds every other, and 4 in RPBE), though two of those were only a Cu precursor's own decomposition. The count stayed at 13 until more of nitrogen's steps were added, which made it 14, but that came after these results had been seen, so the gain is no test. It grew the metal in just 2 of 12 more that had been set aside as poorer tests. It grew a conducting nitride in 2 of 10 that did, and only from 450 °C. Of 28 that gave an oxide, another nitride or nothing, it wrongly grew the conductor in 11 (4 with that crowding), and nothing in 14. With O₂ or O₃ as the only co-reactant, all 12 processes of Co, Cu, Ni and W really gave oxides, but it gave the metal in 7. It was off by a mean 122 K (23% of the absolute temperature; +89 K with its sign) in 11 lowest reported temperatures of growth, most of all on the nitrides, against 79 K for guessing their median. In 11 temperatures of decomposition, many only bounds and none on Cu or Ni, it was off by 264 K (51%; +264 K), or 135 K (26%; +84 K) with graphite, against 66 K. Those figures count as 650 °C the 2 that didn't grow below that, and the 7 that didn't decompose (1 with graphite)."], "members": [{"member": "Ru(Me-amd)2(CO)2", "note": "Perhaps lower in rev-vdW-DF2, r²SCAN+rVV10, optB88-vdW and RPBE. In the model all sites are alike, and each fragment and top has the best place that was found, so on this face every site can act as the step's edge, and the terraces have no paths of their own. As the precursor lands, a ligand already lets go of much of its hold on the metal, so its binding includes that, and its first barriers aren't those of the whole molecule. Whether a search finds such a form is partly chance, and can make similar precursors' binding differ by over 2 eV. The precursor's carbon has no sink in the model's main runs, so any that stays shuts the face, and limits the growth by assumption. A lack of deposition by the precursor alone, or a window's upper end, is therefore no sign that it's stable. In the other limit, if its carbon can also become graphite with no barrier, which may be too easy, the precursor alone first goes on depositing at 125 °C in rev-vdW-DF2. Only bare C atoms and chains become graphite, so any other fragments can jam the face, and delay that by over 100 K.", "rev-vdW-DF2": 323.0, "r²SCAN+rVV10": 323.0, "optB88-vdW": 323.0, "RPBE": 323.0}, {"member": "Ru(acac)2(CO)2", "note": "Perhaps lower in rev-vdW-DF2, r²SCAN+rVV10, optB88-vdW and RPBE. In the model all sites are alike, and each fragment and top has the best place that was found, so on this face every site can act as the step's edge, and the terraces have no paths of their own. The precursor's carbon has no sink in the model's main runs, so any that stays shuts the face, and limits the growth by assumption. A lack of deposition by the precursor alone, or a window's upper end, is therefore no sign that it's stable. In the other limit, if its carbon can also become graphite with no barrier, which may be too easy, the precursor alone first goes on depositing at 250 °C in rev-vdW-DF2. Only bare C atoms and chains become graphite, so any other fragments can jam the face, and delay that by over 100 K.", "rev-vdW-DF2": 323.0, "r²SCAN+rVV10": 323.0, "optB88-vdW": 323.0, "RPBE": 323.0}, {"member": "Ru(acac)3", "note": "Perhaps lower in rev-vdW-DF2, r²SCAN+rVV10, optB88-vdW and RPBE. In the model all sites are alike, and each fragment and top has the best place that was found, so on this face every site can act as the step's edge, and the terraces have no paths of their own. As the precursor lands, a ligand already lets go of much of its hold on the metal, so its binding includes that, and its first barriers aren't those of the whole molecule. Whether a search finds such a form is partly chance, and can make similar precursors' binding differ by over 2 eV. The precursor's carbon has no sink in the model's main runs, so any that stays shuts the face, and limits the growth by assumption. A lack of deposition by the precursor alone, or a window's upper end, is therefore no sign that it's stable. In the other limit, if its carbon can also become graphite with no barrier, which may be too easy, the precursor alone first goes on depositing at 250 °C in rev-vdW-DF2. Only bare C atoms and chains become graphite, so any other fragments can jam the face, and delay that by over 100 K.", "rev-vdW-DF2": 323.0, "r²SCAN+rVV10": 323.0, "optB88-vdW": 323.0, "RPBE": 323.0}], "agreement": {"margin": 25.0, "all methods but RPBE": {"on_each_member's_sign": {"agree": 3, "disagree": 0}, "on_each_pair's_order": {"agree": 0, "disagree": 0, "too_close_to_tell": 3}}, "all methods": {"on_each_member's_sign": {"agree": 3, "disagree": 0}, "on_each_pair's_order": {"agree": 0, "disagree": 0, "too_close_to_tell": 3}}, "r²SCAN+rVV10 against rev-vdW-DF2": {"on_each_member's_sign": {"agree": 3, "disagree": 0}, "on_each_pair's_order": {"agree": 0, "disagree": 0, "too_close_to_tell": 3}, "mean_difference": 0.0, "mean_absolute_difference_as_percent_of_the_mean_size": 0.0, "mean_absolute_difference_in_changes_between_members_as_percent_of_their_mean_size": null}, "optB88-vdW against rev-vdW-DF2": {"on_each_member's_sign": {"agree": 3, "disagree": 0}, "on_each_pair's_order": {"agree": 0, "disagree": 0, "too_close_to_tell": 3}, "mean_difference": 0.0, "mean_absolute_difference_as_percent_of_the_mean_size": 0.0, "mean_absolute_difference_in_changes_between_members_as_percent_of_their_mean_size": null}, "RPBE against rev-vdW-DF2": {"on_each_member's_sign": {"agree": 3, "disagree": 0}, "on_each_pair's_order": {"agree": 0, "disagree": 0, "too_close_to_tell": 3}, "mean_difference": 0.0, "mean_absolute_difference_as_percent_of_the_mean_size": 0.0, "mean_absolute_difference_in_changes_between_members_as_percent_of_their_mean_size": null}}}, {"quantity": "the lowest temperature at which the precursor by itself goes on depositing if its carbon can also become graphite with no barrier, in K", "methods_and_checks": ["Our own mean-field simulations of thermal ALD on one face of the film, every 25 °C from 50 to 650 °C, with rate constants from plane-wave DFT: rev-vdW-DF2's structures and vibrations, and each functional's single points. Doses are 10 Pa of the precursor for 2 s and 100 Pa of each co-reactant for 10 s. optB88-vdW is close kin to rev-vdW-DF2, and RPBE has no dispersion, which can give a molecule a false barrier to landing. The model has only the film's own surface and buries free carbon only where a quantity says so, so it can miss the decomposition that ends a real window. It assumes that by-products never return, so that an uphill cycle can run, that a dose of Si or B limits itself, and that just one layer of a compound film can react in a cycle, and mixes freely. It also assumes that H and a co-reactant's own species don't crowd the precursor's, though in DFT's layers they do. Many windows rest on that, so a note gives rev-vdW-DF2's value with shared crowding where it differs. Each cycle has its own list of steps, whose choice can change a carbon-bearing precursor's growth hundreds of times, and decide whether there is any. A full layer can jam, since a step's products need their whole size in it, which can give a false lack of growth. Growth can be very sensitive to those sizes: making one residue 7% smaller cut one cycle's a hundredfold, and giving fragments that differ only in H their own sizes, in place of one, moved some onsets by over 200 K, in several functionals alike. Growth counts as the film's where it's near its composition, the precursor doesn't go on depositing with its residues, and no one foreign solid stays favoured, with over one atom a nm² of its foreign elements on the face, through all the doses (in unlimited growth, the precursor's) of the last cycle, or of most of the last ones where they swing. One usually is after some dose, so a real film may be impure. Growth doesn't count as self-limited where a longer dose of the precursor, or of a co-reactant with Al or Zn, was found to raise the deposit steeply, to several layers. All four functionals put every checked deposition from a halide, a carbonyl or RuO4 too far uphill, by about half of its enthalpy's mean size, so a lack of growth, or etching, may be false even where they agree. This model missed our pass mark against published processes (70% of each outcome right, and temperatures within 50 K, better than guessing their median and 75% in order). So did an earlier version, whose cases guided its changes. It ran at its own doses, on flat faces, and is fitted to no case, but wasn't built blind to any. Growth counted, self-limited or not, at any temperature that the paper tried, unless one foreign solid stayed favoured. The figures are rev-vdW-DF2's. Its new cases are too few for a pass. Of 6 processes that grew the metal, it grew it in 3, but all of those are just old cases with one more dose. In 6 that grew an oxide or a nitride, it grew no metal, but nothing else either. For 7 precursors, its temperatures of decomposition were a mean 219 K from the published ones (42% of the absolute temperature; +162 K with its sign), or 120 K (23%; +40 K) if their carbon can become graphite, against 85 K for guessing their median. Many of the published ones are only upper bounds, and one is disputed. On the old cases, which are no test of the changes, it grew the metal in 19 of the 24 that did (RPBE in 4, and rev-vdW-DF2 in 2 if every adsorbate crowds every other), and wrongly in 3 of the 11 that didn't. It was off by 78 K (16%; +58 K) in 18 lowest reported temperatures of growth, against 47 K for guessing, and by 267 K (50%; +255 K) in 8 of decomposition, or 126 K (24%; +37 K) with graphite, against 86 K. Temperatures outside 50 to 650 °C count as those ends, and without graphite 9 of the 15 precursors didn't decompose below 650 °C. Most of the processes that grew the metal burn the ligands of Ru, Rh or Ir, and none confirms the model's growth from a chloride, or of a silicide or an aluminide. The model also missed our pass mark on published processes for Co, Cu, Ni, Pt, W and four nitrides, with no silicide or aluminide among them. They were listed beforehand, but the model was then changed after runs on closely related cycles, and a few weren't calculated. In rev-vdW-DF2 it grew the metal in 13 of 15 that did (7 if every adsorbate crowds every other, and 4 in RPBE), though two of those were only a Cu precursor's own decomposition. The count stayed at 13 until more of nitrogen's steps were added, which made it 14, but that came after these results had been seen, so the gain is no test. It grew the metal in just 2 of 12 more that had been set aside as poorer tests. It grew a conducting nitride in 2 of 10 that did, and only from 450 °C. Of 28 that gave an oxide, another nitride or nothing, it wrongly grew the conductor in 11 (4 with that crowding), and nothing in 14. With O₂ or O₃ as the only co-reactant, all 12 processes of Co, Cu, Ni and W really gave oxides, but it gave the metal in 7. It was off by a mean 122 K (23% of the absolute temperature; +89 K with its sign) in 11 lowest reported temperatures of growth, most of all on the nitrides, against 79 K for guessing their median. In 11 temperatures of decomposition, many only bounds and none on Cu or Ni, it was off by 264 K (51%; +264 K), or 135 K (26%; +84 K) with graphite, against 66 K. Those figures count as 650 °C the 2 that didn't grow below that, and the 7 that didn't decompose (1 with graphite)."], "members": [{"member": "Ru(Me-amd)2(CO)2", "note": "With shared crowding, 348 K. In the model all sites are alike, and each fragment and top has the best place that was found, so on this face every site can act as the step's edge, and the terraces have no paths of their own. As the precursor lands, a ligand already lets go of much of its hold on the metal, so its binding includes that, and its first barriers aren't those of the whole molecule. Whether a search finds such a form is partly chance, and can make similar precursors' binding differ by over 2 eV. The precursor's carbon has no sink in the model's main runs, so any that stays shuts the face, and limits the growth by assumption. A lack of deposition by the precursor alone, or a window's upper end, is therefore no sign that it's stable. In the other limit, if its carbon can also become graphite with no barrier, which may be too easy, the precursor alone first goes on depositing at 125 °C in rev-vdW-DF2. Only bare C atoms and chains become graphite, so any other fragments can jam the face, and delay that by over 100 K.", "rev-vdW-DF2": 398.0, "r²SCAN+rVV10": 423.0, "optB88-vdW": 448.0, "RPBE": 398.0}, {"member": "Ru(acac)2(CO)2", "note": "No temperature can be given in RPBE. With shared crowding, 548 K. In the model all sites are alike, and each fragment and top has the best place that was found, so on this face every site can act as the step's edge, and the terraces have no paths of their own. The precursor's carbon has no sink in the model's main runs, so any that stays shuts the face, and limits the growth by assumption. A lack of deposition by the precursor alone, or a window's upper end, is therefore no sign that it's stable. In the other limit, if its carbon can also become graphite with no barrier, which may be too easy, the precursor alone first goes on depositing at 250 °C in rev-vdW-DF2. Only bare C atoms and chains become graphite, so any other fragments can jam the face, and delay that by over 100 K.", "rev-vdW-DF2": 523.0, "r²SCAN+rVV10": 548.0, "optB88-vdW": 523.0}, {"member": "Ru(acac)3", "note": "No temperature can be given in RPBE. With shared crowding, 548 K. In the model all sites are alike, and each fragment and top has the best place that was found, so on this face every site can act as the step's edge, and the terraces have no paths of their own. As the precursor lands, a ligand already lets go of much of its hold on the metal, so its binding includes that, and its first barriers aren't those of the whole molecule. Whether a search finds such a form is partly chance, and can make similar precursors' binding differ by over 2 eV. The precursor's carbon has no sink in the model's main runs, so any that stays shuts the face, and limits the growth by assumption. A lack of deposition by the precursor alone, or a window's upper end, is therefore no sign that it's stable. In the other limit, if its carbon can also become graphite with no barrier, which may be too easy, the precursor alone first goes on depositing at 250 °C in rev-vdW-DF2. Only bare C atoms and chains become graphite, so any other fragments can jam the face, and delay that by over 100 K.", "rev-vdW-DF2": 523.0, "r²SCAN+rVV10": 548.0, "optB88-vdW": 523.0}], "agreement": {"margin": 25.0, "all methods but RPBE": {"on_each_member's_sign": {"agree": 3, "disagree": 0}, "on_each_pair's_order": {"agree": 2, "disagree": 0, "too_close_to_tell": 1}}, "all methods": {"on_each_member's_sign": {"agree": 3, "disagree": 0}, "on_each_pair's_order": {"agree": 2, "disagree": 0, "too_close_to_tell": 1}}, "r²SCAN+rVV10 against rev-vdW-DF2": {"on_each_member's_sign": {"agree": 3, "disagree": 0}, "on_each_pair's_order": {"agree": 2, "disagree": 0, "too_close_to_tell": 1}, "mean_difference": 25.0, "mean_absolute_difference_as_percent_of_the_mean_size": 5.2, "mean_absolute_difference_in_changes_between_members_as_percent_of_their_mean_size": 0.0}, "optB88-vdW against rev-vdW-DF2": {"on_each_member's_sign": {"agree": 3, "disagree": 0}, "on_each_pair's_order": {"agree": 2, "disagree": 0, "too_close_to_tell": 1}, "mean_difference": 16.7, "mean_absolute_difference_as_percent_of_the_mean_size": 3.5, "mean_absolute_difference_in_changes_between_members_as_percent_of_their_mean_size": 40.0}}}, {"quantity": "the width of the film's window of self-limited growth up to 400 °C, in K (25 for each temperature in it)", "methods_and_checks": ["Our own mean-field simulations of thermal ALD on one face of the film, every 25 °C from 50 to 650 °C, with rate constants from plane-wave DFT: rev-vdW-DF2's structures and vibrations, and each functional's single points. Doses are 10 Pa of the precursor for 2 s and 100 Pa of each co-reactant for 10 s. optB88-vdW is close kin to rev-vdW-DF2, and RPBE has no dispersion, which can give a molecule a false barrier to landing. The model has only the film's own surface and buries free carbon only where a quantity says so, so it can miss the decomposition that ends a real window. It assumes that by-products never return, so that an uphill cycle can run, that a dose of Si or B limits itself, and that just one layer of a compound film can react in a cycle, and mixes freely. It also assumes that H and a co-reactant's own species don't crowd the precursor's, though in DFT's layers they do. Many windows rest on that, so a note gives rev-vdW-DF2's value with shared crowding where it differs. Each cycle has its own list of steps, whose choice can change a carbon-bearing precursor's growth hundreds of times, and decide whether there is any. A full layer can jam, since a step's products need their whole size in it, which can give a false lack of growth. Growth can be very sensitive to those sizes: making one residue 7% smaller cut one cycle's a hundredfold, and giving fragments that differ only in H their own sizes, in place of one, moved some onsets by over 200 K, in several functionals alike. Growth counts as the film's where it's near its composition, the precursor doesn't go on depositing with its residues, and no one foreign solid stays favoured, with over one atom a nm² of its foreign elements on the face, through all the doses (in unlimited growth, the precursor's) of the last cycle, or of most of the last ones where they swing. One usually is after some dose, so a real film may be impure. Growth doesn't count as self-limited where a longer dose of the precursor, or of a co-reactant with Al or Zn, was found to raise the deposit steeply, to several layers. All four functionals put every checked deposition from a halide, a carbonyl or RuO4 too far uphill, by about half of its enthalpy's mean size, so a lack of growth, or etching, may be false even where they agree. This model missed our pass mark against published processes (70% of each outcome right, and temperatures within 50 K, better than guessing their median and 75% in order). So did an earlier version, whose cases guided its changes. It ran at its own doses, on flat faces, and is fitted to no case, but wasn't built blind to any. Growth counted, self-limited or not, at any temperature that the paper tried, unless one foreign solid stayed favoured. The figures are rev-vdW-DF2's. Its new cases are too few for a pass. Of 6 processes that grew the metal, it grew it in 3, but all of those are just old cases with one more dose. In 6 that grew an oxide or a nitride, it grew no metal, but nothing else either. For 7 precursors, its temperatures of decomposition were a mean 219 K from the published ones (42% of the absolute temperature; +162 K with its sign), or 120 K (23%; +40 K) if their carbon can become graphite, against 85 K for guessing their median. Many of the published ones are only upper bounds, and one is disputed. On the old cases, which are no test of the changes, it grew the metal in 19 of the 24 that did (RPBE in 4, and rev-vdW-DF2 in 2 if every adsorbate crowds every other), and wrongly in 3 of the 11 that didn't. It was off by 78 K (16%; +58 K) in 18 lowest reported temperatures of growth, against 47 K for guessing, and by 267 K (50%; +255 K) in 8 of decomposition, or 126 K (24%; +37 K) with graphite, against 86 K. Temperatures outside 50 to 650 °C count as those ends, and without graphite 9 of the 15 precursors didn't decompose below 650 °C. Most of the processes that grew the metal burn the ligands of Ru, Rh or Ir, and none confirms the model's growth from a chloride, or of a silicide or an aluminide. The model also missed our pass mark on published processes for Co, Cu, Ni, Pt, W and four nitrides, with no silicide or aluminide among them. They were listed beforehand, but the model was then changed after runs on closely related cycles, and a few weren't calculated. In rev-vdW-DF2 it grew the metal in 13 of 15 that did (7 if every adsorbate crowds every other, and 4 in RPBE), though two of those were only a Cu precursor's own decomposition. The count stayed at 13 until more of nitrogen's steps were added, which made it 14, but that came after these results had been seen, so the gain is no test. It grew the metal in just 2 of 12 more that had been set aside as poorer tests. It grew a conducting nitride in 2 of 10 that did, and only from 450 °C. Of 28 that gave an oxide, another nitride or nothing, it wrongly grew the conductor in 11 (4 with that crowding), and nothing in 14. With O₂ or O₃ as the only co-reactant, all 12 processes of Co, Cu, Ni and W really gave oxides, but it gave the metal in 7. It was off by a mean 122 K (23% of the absolute temperature; +89 K with its sign) in 11 lowest reported temperatures of growth, most of all on the nitrides, against 79 K for guessing their median. In 11 temperatures of decomposition, many only bounds and none on Cu or Ni, it was off by 264 K (51%; +264 K), or 135 K (26%; +84 K) with graphite, against 66 K. Those figures count as 650 °C the 2 that didn't grow below that, and the 7 that didn't decompose (1 with graphite)."], "members": [{"member": "Ru(Me-amd)2(CO)2", "note": "In the model all sites are alike, and each fragment and top has the best place that was found, so on this face every site can act as the step's edge, and the terraces have no paths of their own. As the precursor lands, a ligand already lets go of much of its hold on the metal, so its binding includes that, and its first barriers aren't those of the whole molecule. Whether a search finds such a form is partly chance, and can make similar precursors' binding differ by over 2 eV. The precursor's carbon has no sink in the model's main runs, so any that stays shuts the face, and limits the growth by assumption. A lack of deposition by the precursor alone, or a window's upper end, is therefore no sign that it's stable. In the other limit, if its carbon can also become graphite with no barrier, which may be too easy, the precursor alone first goes on depositing at 125 °C in rev-vdW-DF2. Only bare C atoms and chains become graphite, so any other fragments can jam the face, and delay that by over 100 K.", "rev-vdW-DF2": 0.0, "r²SCAN+rVV10": 0.0, "optB88-vdW": 0.0, "RPBE": 0.0}, {"member": "Ru(acac)2(CO)2", "note": "In the model all sites are alike, and each fragment and top has the best place that was found, so on this face every site can act as the step's edge, and the terraces have no paths of their own. The precursor's carbon has no sink in the model's main runs, so any that stays shuts the face, and limits the growth by assumption. A lack of deposition by the precursor alone, or a window's upper end, is therefore no sign that it's stable. In the other limit, if its carbon can also become graphite with no barrier, which may be too easy, the precursor alone first goes on depositing at 250 °C in rev-vdW-DF2. Only bare C atoms and chains become graphite, so any other fragments can jam the face, and delay that by over 100 K.", "rev-vdW-DF2": 0.0, "r²SCAN+rVV10": 0.0, "optB88-vdW": 0.0, "RPBE": 0.0}, {"member": "Ru(acac)3", "note": "In the model all sites are alike, and each fragment and top has the best place that was found, so on this face every site can act as the step's edge, and the terraces have no paths of their own. As the precursor lands, a ligand already lets go of much of its hold on the metal, so its binding includes that, and its first barriers aren't those of the whole molecule. Whether a search finds such a form is partly chance, and can make similar precursors' binding differ by over 2 eV. The precursor's carbon has no sink in the model's main runs, so any that stays shuts the face, and limits the growth by assumption. A lack of deposition by the precursor alone, or a window's upper end, is therefore no sign that it's stable. In the other limit, if its carbon can also become graphite with no barrier, which may be too easy, the precursor alone first goes on depositing at 250 °C in rev-vdW-DF2. Only bare C atoms and chains become graphite, so any other fragments can jam the face, and delay that by over 100 K.", "rev-vdW-DF2": 0.0, "r²SCAN+rVV10": 0.0, "optB88-vdW": 0.0, "RPBE": 0.0}], "agreement": {"margin": 25.0, "all methods but RPBE": {"on_each_member's_sign": {"agree": 0, "disagree": 0, "too_close_to_tell": 3}, "on_each_pair's_order": {"agree": 0, "disagree": 0, "too_close_to_tell": 3}}, "all methods": {"on_each_member's_sign": {"agree": 0, "disagree": 0, "too_close_to_tell": 3}, "on_each_pair's_order": {"agree": 0, "disagree": 0, "too_close_to_tell": 3}}, "r²SCAN+rVV10 against rev-vdW-DF2": {"on_each_member's_sign": {"agree": 0, "disagree": 0, "too_close_to_tell": 3}, "on_each_pair's_order": {"agree": 0, "disagree": 0, "too_close_to_tell": 3}, "mean_difference": 0.0, "mean_absolute_difference_as_percent_of_the_mean_size": null, "mean_absolute_difference_in_changes_between_members_as_percent_of_their_mean_size": null}, "optB88-vdW against rev-vdW-DF2": {"on_each_member's_sign": {"agree": 0, "disagree": 0, "too_close_to_tell": 3}, "on_each_pair's_order": {"agree": 0, "disagree": 0, "too_close_to_tell": 3}, "mean_difference": 0.0, "mean_absolute_difference_as_percent_of_the_mean_size": null, "mean_absolute_difference_in_changes_between_members_as_percent_of_their_mean_size": null}, "RPBE against rev-vdW-DF2": {"on_each_member's_sign": {"agree": 0, "disagree": 0, "too_close_to_tell": 3}, "on_each_pair's_order": {"agree": 0, "disagree": 0, "too_close_to_tell": 3}, "mean_difference": 0.0, "mean_absolute_difference_as_percent_of_the_mean_size": null, "mean_absolute_difference_in_changes_between_members_as_percent_of_their_mean_size": null}}}]}